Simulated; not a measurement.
{"formula": "RbOsF8", "space_group": "P4/nmm", "property": "magnetic ordering temperature, exchange couplings and magnons", "method": {"name": "r²SCAN fit to collinear orders' energies, with a classical Monte Carlo", "program": "The DFT code and UppASD 6.0.2", "known_error": "On insulators in our tests, it came within a quarter of the measured ordering temperature for 8 of 17, and was mostly too high."}, "notes": ["The couplings are from the energies of collinear orders, with the relaxed crystal held. 14 runs were made, in cells of up to 40 atoms. The k-meshes have 24 to 45 points.", "The magnons are from linear spin-wave theory without anisotropy.", "The Curie–Weiss temperature is much rougher than an ordering temperature, and can have the wrong sign where couplings compete.", "A coupling's neighbours are the number of such pairs that an atom of its first site has, on average.", "With the same couplings, quantum spins S would have mean-field and Curie–Weiss temperatures (S + 1)/S times as large as these classical ones.", "The values leave out spin–orbit coupling.", "The remaining notes are on the crystal's structure and ground state.", "The magnetic orders were compared without spin–orbit coupling, which is strong on Os, and can change which is lowest.", "r²SCAN can choose the wrong magnetic order, or give one to a crystal that really has none."], "caution": "Some of these results are doubtful; see the notes after them.", "values": {"neel_temperature_K": 3.7, "mean_field_temperature_K": 9.4, "curie_weiss_temperature_K": -7.7, "model_keeps_the_order": true, "magnon_bandwidth_meV": 5.3, "fastest_magnon_speed_km_per_s": 3.3, "slowest_magnon_speed_km_per_s": 0.84, "mean_spins_with_what_they_induce_μB": {"Os": 1.0}, "chief_couplings": [{"pair": "Os–Os", "distance_Å": 5.0, "neighbours": 2, "spins": "opposed", "J_meV": -1.09}, {"pair": "Os–Os", "distance_Å": 5.45, "neighbours": 4, "spins": "parallel", "J_meV": 0.05}, {"pair": "Os–Os", "distance_Å": 6.57, "neighbours": 4, "spins": "opposed", "J_meV": -0.01}]}, "structure": {"origin_choice": 2, "cell": {"a": 7.535, "c": 4.997}, "sites": [["Rb", "2a", 0.75, 0.25, 0], ["Os", "2c", 0.25, 0.25, 0.3843], ["F", "8i", 0.25, 0.036, 0.5833], ["F", "8j", 0.0993, 0.0993, 0.178]], "relaxed_in": "r²SCAN", "starting_structure": "a guess, made by putting other elements into another crystal's structure, and relaxing or resizing it with learned potentials"}, "ground_state": {"method": "r²SCAN", "program": "dft", "energy_above_hull_meV_per_atom": 0, "magnetic_order": "antiferromagnetic"}, "notes_on_the_results": {"notes": ["They are fitted to E = −Σ J e·e over pairs of unit vectors, so a positive J favours parallel spins. There are 5 couplings, out to 9.0 Å, which take in those of longer bonds. Of the couplings, 2 are too small to tell from none, and taken as none. The fit has no separate term for one bond within that reach, at 8.14 Å, so its coupling is either missing or taken in by others. The fit misses the energies by 0.00 meV per spin, where those energies span 2.4 meV per spin.", "All of one atom's couplings add up to: Os +2.42 meV. In such a sum each counts as positive where it favours this order. In the model, parallel spins lie 2.2 meV per spin above this order, with the structure held.", "In the model this order is stable against every small turn, so no spiral, canting or other order lies lower.", "The remaining notes are on the crystal's structure and ground state.", "Without a U, the gap in r²SCAN of a compound with moments on an open d shell can be several times too narrow."]}, "run_times": {"this_property": ["r²SCAN single point, 12 runs (40 atoms, spin-polarised): from 7 s to 18 s (both of those: 3×3×3 k-mesh) on 16 vCPUs, summing to 2.4 min.", "r²SCAN single point, 2 runs (20 atoms, 45 k-points, spin-polarised): 17 to 26 s each on 4 vCPUs (Intel Xeon).", "UppASD, classical Heisenberg Monte Carlo temperature scan with the model's ground state and spin waves (4 spins and 20 couplings per cell, supercells of some thousands of spins): 14 s on 16 vCPUs (Intel Xeon).", "Together these used 45 vCPU-minutes."]}}